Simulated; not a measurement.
{"series": "Adsorption of the compounds MMe3 on TiN(111), with a full layer of O in the places of the next N", "what_changes": "the central atom M", "about": "These values are gathered from the members' own records, and the series may have further members that aren't given here. A pair of members is compared in the methods that have both. The methods disagree on it if two put it in opposite orders, each by more than any stated margin, and it's otherwise too close to tell if one is within that margin. Signs are counted likewise. A percentage is null where the mean size is within the margin. Agreement between methods doesn't show that they're right.", "quantities": [{"quantity": "adsorption energy, in eV", "methods_and_checks": ["Plane-wave PAW DFT, with one adsorbate in a periodic slab's cell. A learned potential proposed the poses, r²SCAN+rVV10 relaxed the best, and the other functionals took its lowest structure, which they relaxed again on metals and left as it was elsewhere, so another form may be lower in them. Each value is for the lowest structure found in which the adsorbate stays whole, counted from the clean slab and the free adsorbate, and is negative for binding. A member that reacted in every start, or in effect in its lowest structure, is missing. Reactions weren't searched for and no barrier was calculated, so a member with no remark on a lower product may be only metastable too. Members can also differ in their cell, as each one's coverage shows, and unlike surfaces in their slab's thickness and in how fully they're ended."], "members": [{"member": "AlMe3", "note": "1.1 per nm²; C bonded to the surface's Ti at 2.14 Å, with 3 Ti–N bonds of the slab opened; counted from the monomer, though its vapour can be largely dimers; the search also met a lower product of a reaction, at -1.63 eV in r²SCAN+rVV10; its class is unchecked against measurements", "r²SCAN+rVV10": -1.1, "rev-vdW-DF2": -0.91}, {"member": "GaMe3", "note": "1.1 per nm²; Ga partly bonded to the surface's O at 2.57 Å; the search also met a lower product of a reaction, at -1.06 eV in r²SCAN+rVV10; its class is unchecked against measurements", "r²SCAN+rVV10": -0.58, "rev-vdW-DF2": -0.48, "vdW-DF2": -0.53}, {"member": "InMe3", "note": "1.1 per nm²; In partly bonded to the surface's O at 2.59 Å; the search also met a lower product of a reaction, at -1.43 eV in r²SCAN+rVV10; its class is unchecked against measurements", "r²SCAN+rVV10": -0.67, "rev-vdW-DF2": -0.56, "vdW-DF2": -0.6}], "agreement": {"margin": 0.05, "all methods": {"on_each_member's_sign": {"agree": 3, "disagree": 0}, "on_each_pair's_order": {"agree": 3, "disagree": 0}}, "rev-vdW-DF2 against r²SCAN+rVV10": {"on_each_member's_sign": {"agree": 3, "disagree": 0}, "on_each_pair's_order": {"agree": 3, "disagree": 0}, "mean_difference": 0.133, "mean_absolute_difference_as_percent_of_the_mean_size": 17.0, "mean_absolute_difference_in_changes_between_members_as_percent_of_their_mean_size": 17.3}, "vdW-DF2 against r²SCAN+rVV10": {"on_each_member's_sign": {"agree": 2, "disagree": 0}, "on_each_pair's_order": {"agree": 1, "disagree": 0}, "mean_difference": 0.06, "mean_absolute_difference_as_percent_of_the_mean_size": 9.6, "mean_absolute_difference_in_changes_between_members_as_percent_of_their_mean_size": 22.2}}}]}